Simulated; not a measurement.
{"property": "nucleation of a metal on a surface: a small cluster, flat against heaped", "metal": "Sb", "atoms": 2, "substrate": "bare GaAs(110)", "series": ["Sb clusters on bare GaAs(110), by the number of atoms", "Clusters of 2 atoms on bare GaAs(110), by the metal", "Clusters of 2 Sb atoms, by the substrate"], "slab": "The slab was cut from the bulk crystal, with 5 atomic layers and a bare, relaxed back. The lowest 2 are held. Its cell has 60 atoms.", "method": "Plane-wave PAW DFT, with a dipole correction, a 2×2 k-mesh shifted off Γ and 0.03 eV of Gaussian smearing, from which the energies are extrapolated to none. r²SCAN+rVV10 (cutoff 450 eV) chose the structures. PBEsol (420 eV) and rev-vdW-DF2 (420 eV) relaxed those again wherever they give a value, with no wider search. All are on r²SCAN+rVV10's lattice. HSE06+D3(BJ) (420 eV) gives single points on r²SCAN+rVV10's structures. In the DFT code each final energy had a search for lower electronic states with collinear spins, which doesn't try every magnetic order. There is no spin–orbit, zero-point or thermal term, and no vibrations were calculated. The free atom is in each method's lowest state, which needn't be the real atom's.", "search": "The learned potentials PET-MAD-S v1.6.0 and PET-OMat-S v1.0.0 (with D3) and a third one relaxed 350 random, grown and altered starts, and any that split or came within 4.3 Å of its periodic image was dropped. r²SCAN+rVV10 at 450 eV on a 1×1 k-mesh shifted off Γ began to relax 14 of their low structures, and went on with 5, of which 3 had the full settings. A potential also chose some of the relaxations' steps, but every structure here ends on DFT's own forces (at most 0.06 eV/Å, or 0.08 in the other relaxed methods).", "definitions": "A cluster is heaped if an atom sits on top of others, or stands over 1.2 Å above one and clearly further from the slab, so an upright one counts. Any other is called flat, and can be tilted, puckered or even three-dimensional. Either may be a saddle. One under which a bond of the slab has parted counts apart, as reacted. Reactions, alloying and defects weren't searched for. But for their difference, the energies are of the lower of flat and heaped, and a positive binding is a gain.", "known_errors": "This method missed our own marks against measurements. In r²SCAN+rVV10, dimers' binding on metals had a median error of 47% (0.09 eV; always guessing the measured median gives 34%), too strong in 6 of 14, with the right sign in 10 of 11 changes over 0.1 eV. Lone atoms' binding, nearly all on metals, had a median error of 26% (0.53 eV; always guessing the measured median gives 15%), too strong in 21 of 26, with the right sign in 48 of 62 changes over 0.1 eV. Whether the flat cluster of six is the lower gave the observed wetting in 50 of 59 pairs, and wrongly said 'wets' in 9 and 'does not wet' in 0, while guessing that metals alone are wetted gets 50. No nitride, silica or passivated face was among these. A search of twice the effort from another seed, on 25 random pairs of this sort, ended over 0.1 eV lower for 8 of 129 structures and as much higher for 1 (by at most 1.2 eV, or 11% of that one's binding against free atoms). It found 6 forms that the first hadn't, and missed 3. With a denser mesh (and a metal one layer thicker) or a wider sheet, the binding per atom of 12 clusters of four against free atoms moved by at most 0.09 eV (2%). Heaped less flat moved by at most 0.11 eV (10% of its mean size), but for one case whose new search missed the lowest heap, by 2.0 eV.", "energies_eV": {"heaped less flat, for the whole cluster (positive if flat is lower)": {"r²SCAN+rVV10": 1.06, "PBEsol": 1.06, "rev-vdW-DF2": 0.94, "HSE06+D3(BJ)": 1.25}, "binding per atom, against lone adatoms": {"r²SCAN+rVV10": 0.43, "PBEsol": 0.43, "rev-vdW-DF2": 0.39, "HSE06+D3(BJ)": 0.46}, "binding of the last atom, against a lone adatom": {"r²SCAN+rVV10": 0.86, "PBEsol": 0.87, "rev-vdW-DF2": 0.79, "HSE06+D3(BJ)": 0.91}, "binding per atom, against free atoms": {"r²SCAN+rVV10": 2.33, "PBEsol": 2.66, "rev-vdW-DF2": 2.49, "HSE06+D3(BJ)": 2.53}}, "agreement_on_the_sign": {"heaped less flat, for the whole cluster (positive if flat is lower)": "all 4 methods agree", "binding per atom, against lone adatoms": "all 4 methods agree"}, "structures_in_r²SCAN+rVV10": {"surface_cell_ang": [[11.98, 0.0], [0.0, 11.3]], "flat": {"shape": "a line", "raised_atoms": 0, "distances_between_neighbours_ang": [2.8], "each_atom's_nearest_in_the_slab_ang": ["Ga 2.59, As 2.77", "As 2.77, Ga 2.80"], "heights_over_the_clean_slab's_highest_atom_but_H_ang": [1.84, 1.48], "largest_move_of_a_slab_atom_but_H_ang": 0.63, "bader_charge_e": 0.12, "atoms'_Hirshfeld_moments_muB": [0.0, 0.0], "moment_of_the_cell_muB": 0.0, "highest_filled_and_lowest_empty_level_on_the_mesh_from_the_vacuum_eV": [-5.36, -3.84], "binding_within_the_cluster_lifted_off_and_frozen_eV": 2.36, "binding_of_that_frozen_cluster_to_the_slab_eV": 2.31, "distance_to_its_periodic_image_ang": 9.6, "atoms_from_its_middle_ang": ["Sb -1.01 0.95 0.18", "Sb 1.01 -0.95 -0.18"], "nearest_slab_atoms_ang": ["Ga -2.14 1.32 -2.12", "As 0.05 -2.92 -1.86", "As 0.13 2.79 -1.56", "Ga 1.89 1.07 -1.91"]}, "heaped": {"shape": "a line", "raised_atoms": 1, "distances_between_neighbours_ang": [2.5], "each_atom's_nearest_in_the_slab_ang": ["Ga 4.94", "Ga 2.82"], "heights_over_the_clean_slab's_highest_atom_but_H_ang": [4.08, 1.58], "largest_move_of_a_slab_atom_but_H_ang": 0.26, "bader_charge_e": 0.02, "atoms'_Hirshfeld_moments_muB": [0.0, 0.0], "moment_of_the_cell_muB": 0.0, "highest_filled_and_lowest_empty_level_on_the_mesh_from_the_vacuum_eV": [-5.36, -4.05], "binding_within_the_cluster_lifted_off_and_frozen_eV": 2.82, "binding_of_that_frozen_cluster_to_the_slab_eV": 0.79, "distance_to_its_periodic_image_ang": 11.3, "atoms_from_its_middle_ang": ["Sb 0.01 0.02 1.25", "Sb -0.01 -0.02 -1.25"], "nearest_slab_atoms_ang": ["Ga -0.02 1.90 -3.32"]}}, "states_in_HSE06+D3(BJ)": {"flat": {"moment_of_the_cell_muB": 0.0, "highest_filled_and_lowest_empty_level_on_the_mesh_from_the_vacuum_eV": [-5.52, -3.63]}, "heaped": {"moment_of_the_cell_muB": 0.0, "highest_filled_and_lowest_empty_level_on_the_mesh_from_the_vacuum_eV": [-5.49, -3.87]}, "clean slab": {"band_edges_from_the_vacuum_on_a_2x2_mesh_through_Gamma_eV": [-5.33, -4.0]}, "D3's_part_of_heaped_less_flat_which_can_jump_with_coordination_eV": 0.24}, "lone_adatom": {"binding_against_the_free_atom_eV": {"r²SCAN+rVV10": 1.91, "PBEsol": 2.22, "rev-vdW-DF2": 2.1, "HSE06+D3(BJ)": 2.08}, "in_r²SCAN+rVV10": {"each_atom's_nearest_in_the_slab_ang": ["As 2.75, Ga 2.88, Ga 2.88"], "heights_over_the_clean_slab's_highest_atom_but_H_ang": [1.02], "largest_move_of_a_slab_atom_but_H_ang": 0.42, "bader_charge_e": 0.05, "atoms'_Hirshfeld_moments_muB": [0.6], "moment_of_the_cell_muB": 1.0, "highest_filled_and_lowest_empty_level_on_the_mesh_from_the_vacuum_eV": [-5.18, -4.4]}}, "free_atom's_unpaired_electrons": {"r²SCAN+rVV10": 3.0, "PBEsol": 3.0, "rev-vdW-DF2": 3.0, "HSE06+D3(BJ)": 3.0}, "clean_slab_in_r²SCAN+rVV10": {"band_edges_from_the_vacuum_on_a_2x2_mesh_through_Gamma_eV": [-5.17, -4.16]}, "run_times": ["relaxations with a learned potential, and not DFT, 6 runs (61 to 62 atoms): 1 to 7 s each on one shared H100.", "search for a cluster's structures on the learned potential PET-MAD-S v1.6.0, 2 runs (61 to 62 atoms): 130 to 179 s each on 8 vCPUs (AMD EPYC, Intel Xeon).", "search for a cluster's structures on the learned potential PET-OMat-S v1.0.0, 2 runs (61 to 62 atoms): 134 to 149 s each on 8 vCPUs (Intel Xeon).", "r²SCAN+rVV10 points of a first look at a cluster, in the DFT code, 7 runs (61 to 62 atoms): 48 to 177 s each on 8 vCPUs (AMD EPYC, AMD EPYC 9755, Intel Xeon).", "r²SCAN+rVV10 points of a first look at a cluster (first steps chosen on PET-MAD-S v1.6.0, corrected to them), in the DFT code, 6 runs (61 to 62 atoms): 125 to 367 s each on 8 vCPUs (AMD EPYC, AMD EPYC 9755, Intel Xeon).", "r²SCAN+rVV10 points of a first look at a cluster (first steps chosen on PET-OMat-S v1.0.0, corrected to them), in the DFT code, 7 runs (61 to 62 atoms): 138 to 612 s each on 8 vCPUs (AMD EPYC, AMD EPYC 9755, Intel Xeon).", "r²SCAN+rVV10 points that relax a cluster, in the DFT code (62 atoms): 34 s on 8 vCPUs (Intel Xeon).", "r²SCAN+rVV10 points that relax a cluster, with the search for lower states, in the DFT code, 3 runs (62 atoms): 277 to 2,021 s each on 16 vCPUs (AMD EPYC, Intel Xeon).", "PBEsol points that relax a cluster, with the search for lower states, in the DFT code, 2 runs (62 atoms): 107 to 582 s each on 16 vCPUs (AMD EPYC, Intel Xeon).", "rev-vdW-DF2 points that relax a cluster, with the search for lower states, in the DFT code, 2 runs (62 atoms): 91 to 220 s each on 16 vCPUs (AMD EPYC, Intel Xeon).", "HSE06+D3(BJ) single point of a cluster on its slab, with the search for lower states, in the DFT code, 3 runs (61 to 62 atoms): 564 to 3,456 s each on 32 vCPUs (AMD EPYC, Intel Xeon).", "r²SCAN+rVV10 single points of a cluster lifted off its slab, with the search for lower states, in the DFT code, 2 runs (2 atoms): 43 to 68 s each on 8 vCPUs (AMD EPYC, Intel Xeon).", "r²SCAN+rVV10 relaxation of a clean slab (60 atoms): 111 s on 16 vCPUs (AMD EPYC).", "test of whether clusters break a slab's bonds, on the learned potential PET-MAD-S v1.6.0 (64 atoms): 110 s on 4 vCPUs (Intel Xeon).", "test of whether clusters break a slab's bonds, on the learned potential PET-OMat-S v1.0.0 (64 atoms): 59 s on 4 vCPUs (AMD EPYC).", "drawing of a cluster's random starts, 14 runs (61 to 66 atoms): 3 to 4 s each on 4 vCPUs (AMD EPYC, Intel Xeon).", "r²SCAN+rVV10 points that relax a cluster (first steps chosen on PET-MAD-S v1.6.0, corrected to them), in the DFT code (61 atoms): 150 s on 8 vCPUs (Intel Xeon).", "r²SCAN+rVV10 points that relax a cluster, with the search for lower states (first steps chosen on PET-MAD-S v1.6.0, corrected to them), in the DFT code (61 atoms): 367 s on 16 vCPUs (AMD EPYC).", "PBEsol relaxation of a clean slab, 2 runs (60 atoms): 14 to 120 s each on 16 vCPUs (AMD EPYC).", "PBEsol points that relax a cluster, with the search for lower states (first steps chosen on PET-MAD-S v1.6.0, corrected to them), in the DFT code (61 atoms): 130 s on 16 vCPUs (AMD EPYC).", "rev-vdW-DF2 relaxation of a clean slab, 2 runs (60 atoms): 21 to 249 s each on 16 vCPUs (AMD EPYC, Intel Xeon).", "rev-vdW-DF2 points that relax a cluster, with the search for lower states (first steps chosen on PET-MAD-S v1.6.0, corrected to them), in the DFT code (61 atoms): 142 s on 16 vCPUs (AMD EPYC).", "r²SCAN+rVV10 single point of a clean slab, with the search for lower states, in the DFT code (60 atoms): 86 s on 16 vCPUs (AMD EPYC).", "r²SCAN+rVV10 states of a free atom in the DFT code (1 atoms): 40 s on 8 vCPUs (AMD EPYC).", "r²SCAN+rVV10 single point of a clean slab, for its band edges, in the DFT code (60 atoms): 9 s on one H200.", "PBEsol single point of a clean slab, with the search for lower states, in the DFT code (60 atoms): 54 s on 16 vCPUs (AMD EPYC).", "PBEsol states of a free atom in the DFT code (1 atoms): 12 s on 8 vCPUs (AMD EPYC).", "rev-vdW-DF2 single point of a clean slab, with the search for lower states, in the DFT code (60 atoms): 70 s on 16 vCPUs (AMD EPYC).", "rev-vdW-DF2 states of a free atom in the DFT code (1 atoms): 35 s on 8 vCPUs (Intel Xeon).", "HSE06+D3(BJ) single point of a clean slab, with the search for lower states, in the DFT code (60 atoms): 43 s on one H200.", "HSE06+D3(BJ) states of a free atom in the DFT code (1 atoms): 36 s on 8 vCPUs (Intel Xeon).", "HSE06+D3(BJ) single point of a clean slab, for its band edges, in the DFT code (60 atoms): 15 s on one H200."]}